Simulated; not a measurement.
{"formula": "VRh3In2", "space_group": "P4/mmm", "property": "magnetic ground state among collinear orders", "method": {"name": "r²SCAN", "program": "dft", "known_error": "On metals of V to Ni other than oxides and halides in our tests, it told rightly whether a magnet has a net moment or is an antiferromagnet in 82 of 96, made strong magnets' net moments 14% too large on average, and gave moments to 13 of 22 that have no magnetic order. Its competing phases and elements may have used any of our builds. Put on one zero, their energies agreed within 0.13 meV per atom in nine of ten, but about one magnetic run in fifty ended in another state."}, "notes": ["The moments are spins alone, and a site's is that within a sphere whose radius is about 0.4 of its atom's shortest bond.", "A label such as Rh2 counts that element's sites, in the structure's order.", "Plain r²SCAN's moments in the antiferromagnetic metals that we tested were about right where the measured ones are large, but 1 to 2 μB too high where those are about 2 μB or less. Plain r²SCAN also gives moments, small or large, to many metals that have no magnetic order."], "caution": "Some of these results are doubtful; see the notes after them.", "values": {"magnetic_order": "antiferromagnetic", "kind_of_order_is_decided_in_this_method": false, "net_moment_μB_per_formula_unit": 0.0, "site_moments_μB": {"V": [1.11, -1.11], "Rh2": [0.06, -0.06, 0.0]}, "list_of_orders": [{"order": "parallel spins", "energy_meV_per_magnetic_atom": 0}, {"order": "spins opposed in none of the V–V pairs at 2.99 Å, none at 4.23 Å and all at 10.46 Å", "energy_meV_per_magnetic_atom": 2.1}, {"order": "the ground state's order (spins opposed in 1/4 of the V–V pairs at 2.99 Å, half at 4.23 Å and none at 10.46 Å)", "energy_meV_per_magnetic_atom": 29}, {"order": "spins opposed in half of the V–V pairs at 2.99 Å, half at 4.23 Å and none at 10.46 Å", "energy_meV_per_magnetic_atom": 46}, {"order": "spins opposed in all of the V–V pairs at 2.99 Å, none at 4.23 Å and none at 10.46 Å", "energy_meV_per_magnetic_atom": 90}]}, "structure": {"cell": {"a": 2.995, "c": 10.408}, "sites": [["V", "1a", 0, 0, 0], ["Rh", "1d", 0.5, 0.5, 0.5], ["Rh", "2h", 0.5, 0.5, 0.1466], ["In", "2g", 0, 0, 0.3273]], "relaxed_in": "r²SCAN", "starting_structure": "a guess, made by putting other elements into a known structure and scaling its cell"}, "ground_state": {"method": "r²SCAN", "program": "dft", "energy_above_hull_meV_per_atom": 35}, "notes_on_the_results": {"notes": ["By their coarse meshes of k-points, the list's energies can be several meV off.", "The crystal's relaxation moved far from the starting structure.", "The magnetic order is undecided, since the lowest states are too close to rank with confidence. One of them has a net moment of 1.3 μB per formula unit, and the values are for another. Spins are opposed in 1/4 of the V–V pairs at 3.00 Å and in half at 4.24 Å. The spins form (100) layers 3.0 Å apart, two up and two down.", "No state is clearly lower than this one, of those found from ten collinear starts. The list's distances and energies, per V, are from rougher runs with fewer k-points, on the structure to which parallel spins first relaxed. With the two compared states relaxed and with the full k-points, this state lies 0.6 meV per V above parallel spins. That is within these runs' error. The list leaves out further states, from +68 up.", "Parallel spins gain 4.6 meV per V when they are relaxed from this order's own structure. The comparison of the orders is with that state, on a finer k-mesh than the other final runs', on whose own mesh it lies 0.3 meV per V above this one.", "In its magnetic order, a distortion strains the crystal by up to 0.2% and shifts atoms by up to 0.10 Å, which is averaged out in the structure that is given."]}}